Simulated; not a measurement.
{"formula": "TlGdSiS4", "space_group": "P2_1", "property": "band gap", "method": {"name": "HSE06, without phonons or spin–orbit coupling, but for the values that name the coupling", "program": "dft", "known_error": "In our tests on 56 compounds of Tl, Pb or Bi, HSE06 without spin–orbit coupling missed the measured gap by 0.5 eV on average, and was usually too wide."}, "notes": ["That is with the moments along c, and is only an estimate, since a magnet's band edges may be other states in the two methods.", "Coordinates of k are in the reciprocal axes of the conventional cell.", "The remaining notes are on the crystal's structure and ground state.", "r²SCAN+rVV10 can choose the wrong magnetic order, or give one to a crystal that really has none."], "caution": "The crystal's structure or ground state is in some doubt; see the notes after the results.", "structure": {"cell": {"a": 6.39, "b": 6.564, "c": 8.574, "beta": 108.3}, "sites": [["Tl", "2a", 0.2352, 0, 0.432], ["Gd", "2a", 0.2675, 0.0166, 0.9476], ["Si", "2a", 0.2859, 0.4827, 0.1808], ["S", "2a", 0.0852, 0.4349, 0.9333], ["S", "2a", 0.0924, 0.4835, 0.3383], ["S", "2a", 0.4829, 0.7496, 0.2085], ["S", "2a", 0.4752, 0.7462, 0.7745]], "relaxed_in": "r²SCAN+rVV10", "starting_structure": "a guess, made by putting other elements into another crystal's structure, and relaxing or resizing it with learned potentials"}, "values": {"band_gap_eV": 3.49, "gap_type": "indirect", "valence_top_at": "zone-boundary point k = (0, 0, 0.5)", "conduction_bottom_at": "zone-boundary point k = (0.5, 0, −0.5)", "least_direct_gap_eV": 3.57, "least_direct_gap_at": "zone-boundary point k = (0, 0, 0.5)", "band_gap_with_spin_orbit_eV": 3.32}, "ground_state": {"method": "r²SCAN+rVV10", "program": "dft", "energy_above_hull_meV_per_atom": 0, "band_gap_eV": 2.83, "band_gap_with_spin_orbit_eV": 2.66, "magnetic_order": "antiferromagnetic", "kind_of_order_is_decided_in_this_method": false}, "notes_on_the_results": {"notes": ["The gap with spin–orbit coupling is HSE06's, less the 0.17 eV that the coupling takes from the gap in r²SCAN+rVV10 on this structure.", "The remaining notes are on the crystal's structure and ground state.", "The magnetic order is undecided, since the lowest states are too close to rank with confidence.", "The gap depends on the order: in r²SCAN+rVV10 and on the same k-points, another state, with a net moment of 7.0 μB per formula unit, has a gap that is 0.07 eV narrower."]}, "run_times": {"this_property": ["HSE06 single point with band energies (14 atoms, 24 k-points, bands at 4 k-points, spin-polarised): 28 s on 16 vCPUs (AMD EPYC)."]}}